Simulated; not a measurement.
{"series": "Paramagnetic pairs with C on a site of B in cubic BN, at the charge +1", "what_changes": "its partner (a small v is a vacancy)", "about": "These values are gathered from the members' own records, and the series may have further members that aren't given here. A pair of members is compared in the methods that have both. The methods disagree on it if two put it in opposite orders, each by more than any stated margin, and it's otherwise too close to tell if one is within that margin. Signs are counted likewise. A percentage is null where the mean size is within the margin. Agreement between methods doesn't show that they're right.", "quantities": [{"quantity": "the principal hyperfine coupling of ¹¹B, for the shell and along the axis where it's largest in HSE06, in MHz", "methods_and_checks": ["These are calculated by DFT in VASP, in HSE06, a dielectric-dependent PBE0, r²SCAN and PBEsol, all at HSE06's static structure, with no spin–orbit coupling. Even in the hybrids, a small isotropic part can be off by tens of per cent or more for that reason, as each record's tests on radicals show. Each cell has one k-point. For the same spin density a coupling goes as 1/S. Against measured couplings, HSE06's median error in size was 7% for nuclei other than transition-metal guests' own, which passed our check, and 39% for those, which missed it: d³ and d⁵ ions were too small, and the d⁷ and d⁸ ions of Co, Ni and Cu too large."], "members": [{"member": "C_B, S = 1/2", "HSE06": 26.0, "DD-PBE0": 25.9, "r²SCAN": 28.0, "PBEsol": 23.5}, {"member": "C_N, S = 1/2", "HSE06": 27.9, "DD-PBE0": 27.3, "PBEsol": 19.3}, {"member": "H_i, S = 1/2", "HSE06": 23.2, "DD-PBE0": 23.3, "r²SCAN": 24.9, "PBEsol": 22.9}, {"member": "Mg_B, S = 1/2", "HSE06": -21.3, "DD-PBE0": -20.5, "r²SCAN": -17.4, "PBEsol": -10.2}, {"member": "O_N, S = 1/2", "HSE06": 30.0, "DD-PBE0": 30.0, "r²SCAN": 32.3, "PBEsol": 28.8}, {"member": "S_N, S = 1/2", "HSE06": 11.5, "DD-PBE0": 11.5, "r²SCAN": 12.3, "PBEsol": 10.6}, {"member": "Si_B, S = 1/2", "note": "never the lowest charge", "HSE06": 23.1, "DD-PBE0": 23.1, "r²SCAN": 24.7, "PBEsol": 20.8}, {"member": "v_B, S = 3/2", "HSE06": -8.12, "DD-PBE0": -7.95, "r²SCAN": -9.12, "PBEsol": -6.21}, {"member": "v_N, S = 1/2", "HSE06": 41.6, "DD-PBE0": 41.9, "r²SCAN": 51.5, "PBEsol": 42.6}]}, {"quantity": "the principal hyperfine coupling of ¹⁴N, for the shell and along the axis where it's largest in HSE06, in MHz", "methods_and_checks": ["These are calculated by DFT in VASP, in HSE06, a dielectric-dependent PBE0, r²SCAN and PBEsol, all at HSE06's static structure, with no spin–orbit coupling. Even in the hybrids, a small isotropic part can be off by tens of per cent or more for that reason, as each record's tests on radicals show. Each cell has one k-point. For the same spin density a coupling goes as 1/S. Against measured couplings, HSE06's median error in size was 7% for nuclei other than transition-metal guests' own, which passed our check, and 39% for those, which missed it: d³ and d⁵ ions were too small, and the d⁷ and d⁸ ions of Co, Ni and Cu too large."], "members": [{"member": "C_B, S = 1/2", "HSE06": 88.2, "DD-PBE0": 87.6, "r²SCAN": 88.3, "PBEsol": 82.3}, {"member": "C_N, S = 1/2", "HSE06": 12.6, "DD-PBE0": 12.4, "r²SCAN": 12.4, "PBEsol": 8.43}, {"member": "H_i, S = 1/2", "HSE06": 64.3, "DD-PBE0": 63.4, "r²SCAN": 66.4, "PBEsol": 55.6}, {"member": "Mg_B, S = 1/2", "HSE06": 73.8, "DD-PBE0": 70.6, "r²SCAN": 57.7, "PBEsol": 37.1}, {"member": "O_N, S = 1/2", "HSE06": -7.61, "DD-PBE0": -7.51, "r²SCAN": -5.63, "PBEsol": -6.39}, {"member": "S_N, S = 1/2", "HSE06": 6.8, "DD-PBE0": 6.99, "r²SCAN": 8.28, "PBEsol": 9.72}, {"member": "Si_B, S = 1/2", "note": "never the lowest charge", "HSE06": 83.3, "DD-PBE0": 82.9, "r²SCAN": 83.8, "PBEsol": 78.9}, {"member": "v_B, S = 3/2", "HSE06": 40.0, "DD-PBE0": 39.2, "r²SCAN": 44.9, "PBEsol": 30.9}, {"member": "v_N, S = 1/2", "HSE06": 5.41, "DD-PBE0": 5.38, "r²SCAN": 6.26, "PBEsol": 4.96}], "agreement": {"margin": 1.0, "all methods": {"on_each_member's_sign": {"agree": 9, "disagree": 0}, "on_each_pair's_order": {"agree": 34, "disagree": 2}}, "DD-PBE0 against HSE06": {"on_each_member's_sign": {"agree": 9, "disagree": 0}, "on_each_pair's_order": {"agree": 36, "disagree": 0}, "mean_difference": -0.649, "mean_absolute_difference_as_percent_of_the_mean_size": 1.7, "mean_absolute_difference_in_changes_between_members_as_percent_of_their_mean_size": 2.3}, "r²SCAN against HSE06": {"on_each_member's_sign": {"agree": 9, "disagree": 0}, "on_each_pair's_order": {"agree": 35, "disagree": 1}, "mean_difference": -0.488, "mean_absolute_difference_as_percent_of_the_mean_size": 7.4, "mean_absolute_difference_in_changes_between_members_as_percent_of_their_mean_size": 11.9}, "PBEsol against HSE06": {"on_each_member's_sign": {"agree": 9, "disagree": 0}, "on_each_pair's_order": {"agree": 34, "disagree": 2}, "mean_difference": -7.25, "mean_absolute_difference_as_percent_of_the_mean_size": 19.3, "mean_absolute_difference_in_changes_between_members_as_percent_of_their_mean_size": 25.9}}}]}